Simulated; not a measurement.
{"property": "how strain changes a point defect's energies", "host": "β-Si3N4", "formula": "Si3N4", "defect": "vanadium on a site of Si", "symbol": "V_Si", "method": "Plane-wave PAW DFT, in a supercell of 168 sites with one k-point away from Γ, Gaussian smearing of 0.01 eV and no symmetry, at 0 K and without vibrations, dispersion or spin–orbit coupling. Each charge starts from its own lowest site, structure and spin, which a search of many sites, rebonded shapes and random moves had found in r²SCAN and HSE06, without strain. HSE06 relaxed the atoms to 0.005 eV/Å without strain, and to 0.01 at each strain of the series. DD-r²SCAN and r²SCAN each moved the atoms again, without strain. Each method has its own lattice and elastic constants, and its cutoff's middle is 510 eV in HSE06, 570 eV in DD-r²SCAN and 570 eV in r²SCAN. DD-r²SCAN is a dielectric-dependent global hybrid on r²SCAN, whose 24.8% of exact exchange is the inverse of r²SCAN's optical permittivity. Each relaxed cell was searched for lower electronic states, with an open shell's net spin held. A strained one starts from the unstrained structure and magnetic order, so another form may come lower under strain. Dipoles come from the stress less the perfect supercell's, averaged over the defect's own symmetry. Charged formation energies have Kumagai and Oba's correction, with r²SCAN's static permittivity and its slope in the strain. Their dipoles take the band edge's own slope, in place of the program's estimated offset.", "known_error": "Against measurements, and as a share of their mean size, HSE06 missed the volumes of 12 dopants in Si, Ge, GaAs and diamond by 20% on average, the pressure shifts of 16 levels in Si, Ge, GaAs and InP by 19%, and the traceless dipoles of 6 defects in Si and diamond by 26%, with every clear sign right. Most of those levels' shifts are largely the band's own. No other host was checked, and so no oxide or nitride.", "definitions": "Strain and stress are positive in tension. The conventional cell's a lies along x and its b in the plane of x and y, and tensors are listed as xx, yy, zz, yz, xz and xy. The elastic dipole is minus the formation energy's slope in the strain, with the atoms' chemical potentials fixed. The relaxation volume is that energy's slope in the pressure, where 1 Å³ is 6.24 meV/GPa. It's the crystal's change of volume at a fixed number of sites. An atom's listed neighbours are only its nearest, and may leave out bonds that are over about a tenth longer. A charged defect's values depend on where its electrons go, and have the Fermi level tied to the valence band's top unless they name the conduction band. Where a strain splits either edge, dipoles and slopes take its mean, while the series takes the highest valence state and the lowest conduction one. Under biaxial strain the crystal is a film on the named plane with a free face, and under uniaxial stress a bar along the named direction with free sides, both by linear elasticity. Slopes are for the printed orientation under each equivalent plane or direction. The series takes at each sign the one that lowers the energy most, as if the defect could turn. Each charge is oriented and turned by itself, so the difference of two charges' printed slopes needn't be a level's. The values hold only for the printed form and its copies under the host's symmetry. Any form on an unlike site or along an unlike bond wasn't strained, though it can lie close in energy and have slopes of the other sign.", "notes": ["By the search it can also take the charge -2, at which it wasn't strained.", "All the methods share a supercell and k-point that needn't have the host's symmetry. Where an unpaired electron has nearly equal orbitals to choose from, that can pick one or turn the dipole."], "host_crystal": {"space_group": "P6_3/m", "a_b_c_Å": {"HSE06": [7.598, 7.598, 2.903], "DD-r²SCAN": [7.566, 7.566, 2.892], "r²SCAN": [7.605, 7.605, 2.906]}, "volume_per_atom_Å3": {"HSE06": 10.36, "DD-r²SCAN": 10.24, "r²SCAN": 10.4}, "bulk_modulus_GPa": {"HSE06": 257, "DD-r²SCAN": 269, "r²SCAN": 254}, "elastic_constants_in_HSE06_GPa": {"C11": 439, "C12": 199, "C13": 116, "C33": 571, "C44": 109, "C66": 120}, "band_gap_eV": {"HSE06": 5.78, "DD-r²SCAN": 7.01, "r²SCAN": 4.99}, "gap_under_pressure_meV_per_GPa": {"HSE06": 13.8, "DD-r²SCAN": 14.1, "r²SCAN": 14.4}, "dipole_to_add_per_unit_charge_for_the_conduction_band_in_HSE06_eV": [-4.3, -4.3, 21.1, 0.0, 0.0, 0.0]}, "states": [{"charge": 1, "net_spin_μB": 0, "structure_in_HSE06": {"point_group_within_0.1_Å": "m", "in_words": "One V has 4 N at 1.78 to 1.79 Å, and lies on a site of Si, which in the perfect crystal has 4 neighbours at a mean 1.73 Å.", "nearest_atoms_Å": ["V 0.00 0.00 0.00", "N -0.03 0.93 -1.52", "N -1.42 -1.08 0.00", "N -0.03 0.93 1.52", "N 1.40 -1.12 0.00"]}, "Bader_charges_and_volumes_in_HSE06": "V +2.11 e and 7.5 Å³; the perfect host's N -2.39 e and 15.7 Å³; the perfect host's Si +3.19 e and 3.2 Å³", "elastic_dipole_eV": {"HSE06": [4.9, 5.7, 7.2, 0.0, 0.0, -0.9], "DD-r²SCAN": [5.1, 6.0, 7.4, 0.0, 0.0, -0.9], "r²SCAN": [5.2, 6.2, 8.0, 0.0, 0.0, -1.0]}, "relaxation_volume_Å3": {"HSE06": 3.7, "DD-r²SCAN": 3.7, "r²SCAN": 4.0}, "relaxation_volume_with_the_Fermi_level_at_the_conduction_band_Å3": {"HSE06": 5.9, "DD-r²SCAN": 5.9, "r²SCAN": 6.4}, "slopes_of_the_formation_energy": {"meV_per_%_of_biaxial_strain": {"(0 0 1)": {"HSE06": -77, "DD-r²SCAN": -81, "r²SCAN": -82}}, "meV_per_%_of_strain_under_uniaxial_stress": {"[1 0 0]": {"HSE06": -16, "DD-r²SCAN": -17, "r²SCAN": -17}, "[1 1 0]": {"HSE06": -14, "DD-r²SCAN": -15, "r²SCAN": -15}, "[0 1 0]": {"HSE06": -36, "DD-r²SCAN": -38, "r²SCAN": -40}}}}, {"charge": 0, "net_spin_μB": 1, "structure_in_HSE06": {"point_group_within_0.04_Å": "m", "in_words": "One V has 4 N at 1.83 to 1.86 Å, and lies on a site of Si, which in the perfect crystal has 4 neighbours at a mean 1.73 Å. The largest moments, in μB, are 0.92 on V.", "nearest_atoms_Å": ["V 0.00 0.00 0.00", "N 1.42 -1.16 0.00", "N -0.06 0.94 -1.57", "N -0.06 0.94 1.57", "N -1.51 -1.10 0.00"]}, "Bader_charges_and_volumes_in_HSE06": "V +1.99 e and 8.0 Å³", "elastic_dipole_eV": {"HSE06": [7.8, 7.8, 11.9, 0.0, 0.0, -1.1], "DD-r²SCAN": [8.2, 8.2, 12.5, 0.0, 0.0, -1.2], "r²SCAN": [8.0, 8.0, 12.3, 0.0, 0.0, -1.3]}, "relaxation_volume_Å3": {"HSE06": 5.7, "DD-r²SCAN": 5.7, "r²SCAN": 5.9}, "slopes_of_the_formation_energy": {"meV_per_%_of_biaxial_strain": {"(0 0 1)": {"HSE06": -108, "DD-r²SCAN": -113, "r²SCAN": -111}}, "meV_per_%_of_strain_under_uniaxial_stress": {"[1 0 0]": {"HSE06": -31, "DD-r²SCAN": -32, "r²SCAN": -32}, "[1 1 0]": {"HSE06": -17, "DD-r²SCAN": -18, "r²SCAN": -16}, "[0 1 0]": {"HSE06": -45, "DD-r²SCAN": -47, "r²SCAN": -48}}}}, {"charge": -1, "net_spin_μB": 2, "structure_in_HSE06": {"point_group_within_0.04_Å": "m", "in_words": "One V has 4 N at 1.88 to 1.94 Å, and lies on a site of Si, which in the perfect crystal has 4 neighbours at a mean 1.73 Å. The largest moments, in μB, are 1.73 on V.", "nearest_atoms_Å": ["V 0.00 0.00 0.00", "N 1.43 -1.22 0.00", "N -0.14 1.00 -1.64", "N -0.14 1.00 1.64", "N -1.58 -1.12 0.00"]}, "Bader_charges_and_volumes_in_HSE06": "V +1.78 e and 8.8 Å³", "elastic_dipole_eV": {"HSE06": [9.7, 14.1, 17.4, 0.0, 0.0, -2.5], "DD-r²SCAN": [10.3, 15.0, 18.4, 0.0, 0.0, -2.6], "r²SCAN": [9.4, 14.0, 17.2, 0.0, 0.0, -2.6]}, "relaxation_volume_Å3": {"HSE06": 8.5, "DD-r²SCAN": 8.6, "r²SCAN": 8.5}, "relaxation_volume_with_the_Fermi_level_at_the_conduction_band_Å3": {"HSE06": 6.3, "DD-r²SCAN": 6.3, "r²SCAN": 6.2}, "slopes_of_the_formation_energy": {"meV_per_%_of_biaxial_strain": {"(0 0 1)": {"HSE06": -167, "DD-r²SCAN": -179, "r²SCAN": -165}}, "meV_per_%_of_strain_under_uniaxial_stress": {"[1 0 0]": {"HSE06": -17, "DD-r²SCAN": -19, "r²SCAN": -15}, "[1 1 0]": {"HSE06": -33, "DD-r²SCAN": -36, "r²SCAN": -32}, "[0 1 0]": {"HSE06": -94, "DD-r²SCAN": -100, "r²SCAN": -96}}}}], "levels": [{"transition": "(+1/0)", "above_the_valence_band_eV": {"HSE06": 1.15, "DD-r²SCAN": 1.49, "r²SCAN": 0.94}, "growth_of_its_distance_from_the_valence_band_meV_per_GPa": {"HSE06": 12, "DD-r²SCAN": 13, "r²SCAN": 11}, "growth_of_its_distance_from_the_conduction_band_meV_per_GPa": {"HSE06": 1, "DD-r²SCAN": 1, "r²SCAN": 3}}, {"transition": "(0/-1)", "above_the_valence_band_eV": {"HSE06": 2.72, "DD-r²SCAN": 3.05, "r²SCAN": 2.37}, "growth_of_its_distance_from_the_valence_band_meV_per_GPa": {"HSE06": 18, "DD-r²SCAN": 18, "r²SCAN": 16}, "growth_of_its_distance_from_the_conduction_band_meV_per_GPa": {"HSE06": -4, "DD-r²SCAN": -4, "r²SCAN": -2}}], "agreement_of_the_methods": "Each of the defect's volumes and slopes has 3 methods. Of the 20 that aren't close to zero, they agree on every sign, and their range is a median 7% of the largest size. They agree on the order of the charges' volumes.", "series_in_HSE06": {"hydrostatic_pressure": {"volume_change_%": [-1.5, 0.0, 1.5], "pressure_GPa": [3.96, 0.0, -3.74], "band_gap_eV": [5.837, 5.784, 5.731], "charge_+1": {"change_in_formation_energy_meV": [89, 0, -88], "the_same_at_the_conduction_band_meV": [142, 0, -141], "mean_distance_from_V_to_its_4_nearest_N_Å": [1.777, 1.784, 1.791]}, "charge_0": {"change_in_formation_energy_meV": [137, 0, -135], "mean_distance_from_V_to_its_4_nearest_N_Å": [1.834, 1.841, 1.849]}, "charge_-1": {"change_in_formation_energy_meV": [204, 0, -204], "mean_distance_from_V_to_its_4_nearest_N_Å": [1.907, 1.915, 1.924]}, "(+1/0)_above_the_valence_band_eV": [1.194, 1.146, 1.099], "(0/-1)_above_the_valence_band_eV": [2.786, 2.718, 2.649]}, "biaxial_strain_on_(0 0 1)": {"strain_%": [-2.0, -1.0, 0.0, 1.0, 2.0], "stress_GPa": [-12.24, -6.02, 0.0, 5.8, 11.34], "volume_change_per_unit_strain": 1.59, "band_gap_eV": [5.433, 5.61, 5.784, 5.918, 5.763], "rise_of_the_valence_top_beyond_its_mean_slope_meV": [2, 1, 0, 1, 4], "charge_+1": {"change_in_formation_energy_meV": [131, 72, 0, -82, -173], "the_same_at_the_conduction_band_meV": [-220, -102, 0, 52, -194], "mean_distance_from_V_to_its_4_nearest_N_Å": [1.772, 1.778, 1.784, 1.791, 1.798]}, "charge_0": {"change_in_formation_energy_meV": [186, 101, 0, -114, -239], "mean_distance_from_V_to_its_4_nearest_N_Å": [1.828, 1.834, 1.841, 1.849, 1.857]}, "charge_-1": {"change_in_formation_energy_meV": [294, 158, 0, -176, -369], "mean_distance_from_V_to_its_4_nearest_N_Å": [1.9, 1.907, 1.915, 1.924, 1.933]}, "(+1/0)_above_the_valence_band_eV": [1.202, 1.175, 1.146, 1.115, 1.08], "(0/-1)_above_the_valence_band_eV": [2.826, 2.775, 2.718, 2.656, 2.589]}, "uniaxial_stress_along_[1 0 0]_unless_another_is_named": {"strain_%": [-1.0, 0.0, 1.0], "stress_GPa": [-3.38, 0.0, 3.43], "volume_change_per_unit_strain": 0.46, "band_gap_eV": [5.732, 5.784, 5.831], "charge_+1": {"direction": ["[1 1 0]", null, "[0 1 0]"], "change_in_formation_energy_meV": [12, 0, -37], "the_same_at_the_conduction_band_meV": [-40, 0, 10], "mean_distance_from_V_to_its_4_nearest_N_Å": [1.783, 1.784, 1.787]}, "charge_0": {"direction": ["[1 1 0]", null, "[0 1 0]"], "change_in_formation_energy_meV": [13, 0, -48], "mean_distance_from_V_to_its_4_nearest_N_Å": [1.84, 1.841, 1.845]}, "charge_-1": {"direction": ["[1 0 0]", null, "[0 1 0]"], "change_in_formation_energy_meV": [10, 0, -98], "mean_distance_from_V_to_its_4_nearest_N_Å": [1.914, 1.915, 1.92]}, "(+1/0)_above_the_valence_band_eV": [1.148, 1.146, 1.136], "(0/-1)_above_the_valence_band_eV": [2.715, 2.718, 2.667]}}, "run_times": ["HSE06 relaxation and search for lower states of the perfect supercell, in the DFT code (168 atoms): 25 s on one H200.", "HSE06 relaxation and search for lower states, in the DFT code, 3 runs (168 atoms): 26 to 59 s each on one H100.", "HSE06 relaxations and searches for lower states under strain of the perfect supercell, in the DFT code, 4 runs (168 atoms): 36 to 72 s each on one H200.", "HSE06 relaxations and searches for lower states under strain of the perfect supercell, in the DFT code (168 atoms): 38 s on one H100.", "HSE06 relaxations and searches for lower states under strain, in the DFT code, 3 runs (168 atoms): 149 to 188 s each on one H100.", "DD-r²SCAN relaxation and search for lower states of the perfect supercell, in the DFT code (168 atoms): 33 s on one H100.", "DD-r²SCAN relaxation and search for lower states, in the DFT code, 3 runs (168 atoms): 40 to 45 s each on one H100.", "r²SCAN relaxation and search for lower states of the perfect supercell, in the DFT code (168 atoms): 95 s on 8 vCPUs (AMD EPYC).", "r²SCAN relaxation and search for lower states, in the DFT code, 3 runs (168 atoms): 265 to 321 s each on 8 vCPUs (Intel Xeon)."]}